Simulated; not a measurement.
{"formula": "Sc6Co5Al7", "space_group": "P6_3/mcm", "property": "orbital make-up of the electronic states", "method": {"name": "r²SCAN, with Löwdin's projections of the states", "program": "our DFT code", "known_error": "In our tests on 61 crystals, our DFT code and VASP agreed within 0.05 eV on a centre and 1 point on a share nine times in ten, but another choice of orbitals often changes a share by 10 to 60% of itself, and typically moves a centre by 0.1 eV, or by 0.3 for an early metal's d and 0.7 for a metal's p."}, "notes": ["Our DFT code projects the states on free atoms' orbitals, made orthogonal by Löwdin's method, and our own script averages over energy, so counts and shares are approximate.", "A shell's centre is the mean energy of the middle 80% of its filled states, over all its element's atoms, and its marks are the means around their 10% and 90% points. Its count includes its share of the bonds, so a formally empty shell has one too.", "Energies are from the Fermi level, and states are counted down to −12 eV, or −17 for Sc 3d and Al 3p. A shell may have gaps between its marks, so its centre is a mean and needn't be a level. Weight in a distant band can pull a mark far out, and the centre too.", "Densities of states are of both spins, and are converged to about 5%, except beside narrow peaks and in dips. Those at the Fermi level are averaged over about 0.1 eV, so beside a steep edge they take in its tail.", "The rest of the states lies in shells that aren't named, such as most elements' outer s, or in no orbital, as between the atoms. Most metals' empty p shells aren't projected on, so their neighbours' counts and shares take in part of that weight.", "The d shell of Sc is wide enough to take in part of the neighbours' states, so its weight in the filled states and at the Fermi level can be too high."], "caution": "The crystal's structure or ground state is in some doubt; see the notes after the results.", "structure": {"cell": {"a": 8.919, "c": 8.13}, "sites": [["Sc", "12k", 0.3268, 0, 0.0581], ["Co", "4d", "1/3", "2/3", 0], ["Co", "6g", 0.8353, 0, 0.25], ["Al", "2b", 0, 0, 0], ["Al", "12j", 0.1688, 0.6766, 0.25]], "relaxed_in": "r²SCAN", "starting_structure": "a guess, made by putting other elements into another crystal's structure, and relaxing or resizing it with learned potentials"}, "values": {"filled_shells": {"Sc 3d": {"electrons_per_atom": 1.9, "centre_eV": -1.69, "lower_mark_eV": -4.5, "upper_mark_eV": -0.3}, "Co 3d": {"electrons_per_atom": 7.9, "centre_eV": -1.61, "lower_mark_eV": -2.9, "upper_mark_eV": -0.6}, "Al 3p": {"electrons_per_atom": 2.6, "centre_eV": -2.86, "lower_mark_eV": -6.2, "upper_mark_eV": -0.6}}, "states_at_the_fermi_level_per_eV_per_atom": 0.63, "mean_states_per_eV_per_atom_in_ranges_from_the_fermi_level": {"−1.5 to 0 eV": 1.15, "−0.3 to 0 eV": 0.72, "0 to 0.3 eV": 0.52, "0 to 1.5 eV": 0.79}, "shares_at_the_fermi_level_percent": {"Co 3d": 36, "Sc 3d": 34, "Al 3p": 22, "the rest": 9}, "states_at_the_fermi_level_per_eV_per_atom_of_its_element": {"Sc 3d": 0.64, "Co 3d": 0.81, "Al 3p": 0.35}}, "ground_state": {"method": "r²SCAN", "program": "our DFT code", "energy_above_hull_meV_per_atom": 0, "magnetic_order": "ferrimagnetic", "kind_of_order_is_decided_in_this_method": false}, "notes_on_the_results": {"notes": ["Within 1.5 eV of the Fermi level the density of states, per eV and atom and averaged over about 0.1 eV, is highest (1.61) at −1.45 eV. It stays above half of that from −2.73 to −0.23 eV, which reaches beyond those 1.5 eV. Within 1.5 eV of the Fermi level it is lowest (0.43) at +0.20 eV.", "The remaining notes are on the crystal's structure and ground state.", "The magnetic order is undecided, since the lowest states are too close to rank with confidence. DFT often gives a metal weak moments that the real one lacks, so this one's may not be real."]}, "run_times": {"this_property": ["Our DFT code, r²SCAN single point with density of states (36 atoms, 5×5×5 k-mesh, 648-point k-mesh for the density of states, spin-polarised): 7.1 min on 16 vCPUs (Intel Xeon)."]}}